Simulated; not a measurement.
{"series": "Adsorption of the radicals CH3, NH2, OH and F on hydroxylated bixbyite In₂O₃(111), with 3.4 bridging OH per nm²", "what_changes": "the element", "about": "These values are gathered from the members' own records, and the series may have further members that aren't given here. A pair of members is compared in the methods that have both. The methods disagree on it if two put it in opposite orders, each by more than any stated margin, and it's otherwise too close to tell if one is within that margin. Signs are counted likewise. A percentage is null where the mean size is within the margin. Agreement between methods doesn't show that they're right.", "quantities": [{"quantity": "adsorption energy, in eV", "methods_and_checks": ["Plane-wave PAW DFT, with one adsorbate in a periodic slab's cell. A learned potential proposed the poses, r²SCAN+rVV10 relaxed the best, and the other functionals took its lowest structure, which they relaxed again on metals and left as it was elsewhere, so another form may be lower in them. Each value is for the lowest structure found in which the adsorbate stays whole, counted from the clean slab and the free adsorbate, and is negative for binding. A member that reacted in every start, or in effect in its lowest structure, is missing. Reactions weren't searched for and no barrier was calculated, so a member with no remark on a lower product may be only metastable too. Members can also differ in their cell, as each one's coverage shows, and unlike surfaces in their slab's thickness and in how fully they're ended."], "members": [{"member": "NH2", "note": "0.6 per nm²; N bonded to the surface's O at 1.43 Å, with 1 In–O bond of the slab opened; on a denser k-mesh than usual; this state may have a partly filled band, so its energy may depend more than usual on the coverage; its class is unchecked against measurements; its own record has a doubt", "r²SCAN+rVV10": -0.93, "rev-vdW-DF2": -1.36, "RPBE-D3": -1.04}, {"member": "OH", "note": "0.6 per nm²; O bonded to the surface's In at 2.21 Å, hydrogen-bonded, with 2 In–O bonds of the slab opened; its class is unchecked against measurements", "r²SCAN+rVV10": -1.27, "rev-vdW-DF2": -1.31, "RPBE-D3": -1.06, "HSE06-D3": -0.99, "ωB97M-V": -0.91}, {"member": "F", "note": "0.6 per nm²; F bonded to the surface's In at 2.04 Å, hydrogen-bonded; its class is unchecked against measurements; its own record has a doubt", "r²SCAN+rVV10": -2.36, "rev-vdW-DF2": -2.61, "RPBE-D3": -2.27, "HSE06-D3": -1.56}], "agreement": {"margin": 0.05, "all methods": {"on_each_member's_sign": {"agree": 3, "disagree": 0}, "on_each_pair's_order": {"agree": 2, "disagree": 0, "too_close_to_tell": 1}}, "rev-vdW-DF2 against r²SCAN+rVV10": {"on_each_member's_sign": {"agree": 3, "disagree": 0}, "on_each_pair's_order": {"agree": 2, "disagree": 0, "too_close_to_tell": 1}, "mean_difference": -0.24, "mean_absolute_difference_as_percent_of_the_mean_size": 15.8, "mean_absolute_difference_in_changes_between_members_as_percent_of_their_mean_size": 27.3}, "RPBE-D3 against r²SCAN+rVV10": {"on_each_member's_sign": {"agree": 3, "disagree": 0}, "on_each_pair's_order": {"agree": 2, "disagree": 0, "too_close_to_tell": 1}, "mean_difference": 0.0633, "mean_absolute_difference_as_percent_of_the_mean_size": 9.0, "mean_absolute_difference_in_changes_between_members_as_percent_of_their_mean_size": 22.4}, "HSE06-D3 against r²SCAN+rVV10": {"on_each_member's_sign": {"agree": 2, "disagree": 0}, "on_each_pair's_order": {"agree": 1, "disagree": 0}, "mean_difference": 0.54, "mean_absolute_difference_as_percent_of_the_mean_size": 29.8, "mean_absolute_difference_in_changes_between_members_as_percent_of_their_mean_size": 47.7}}}]}